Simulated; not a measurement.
{"formula": "Ca2Ir2Si2B", "space_group": "C2/m", "property": "plasma frequency and Fermi velocity", "method": {"name": "r²SCAN", "program": "The DFT code and BoltzTraP2 26.3.1", "known_error": "In our tests on 28 metals, its plasma frequencies missed the measured ones by 13% in the median and were mostly too high, most of all in the magnets Fe and FeSn, at 1.7 and 2.6 times the measured."}, "notes": ["BoltzTraP2 interpolated the bands from 1224 irreducible k-points. The sums over the Fermi surface are at 300 K, without spin–orbit coupling. The plasma frequency is Drude's, unscreened. All electrons are taken to have one mean free path λ, which isn't calculated. Correlations that make electrons heavier are left out."], "caution": "The crystal's structure or ground state is in some doubt; see the notes after the results.", "structure": {"cell": {"a": 11.144, "b": 4.167, "c": 7.121, "beta": 131.45}, "sites": [["Ca", "4i", 0.4309, 0, 0.696], ["Ir", "4i", 0.2093, 0, 0.1004], ["Si", "4i", 0.1513, 0, 0.711], ["B", "2a", 0, 0, 0]], "relaxed_in": "r²SCAN", "starting_structure": "a guess, made by putting other elements into a known structure and scaling its cell"}, "values": {"plasma_frequency_eV": 3.21, "rms_fermi_velocity_1e5_m_per_s": 5.75, "resistivity_times_mean_free_path_1e-16_ohm_m2": 29.3, "lowest_plasma_frequency_eV": 1.98, "highest_plasma_frequency_eV": 3.83, "resistivity_times_mean_free_path_along_best_axis_1e-16_ohm_m2": 22.5, "resistivity_times_mean_free_path_along_worst_axis_1e-16_ohm_m2": 57.8}, "ground_state": {"method": "r²SCAN", "program": "dft", "energy_above_hull_meV_per_atom": 0, "magnetic_order": "none"}, "notes_on_the_results": {"notes": ["The plasma frequency is 3.83 eV along b, 3.50 at 5° from the normal to the bc plane and 1.98 at 5° from c, with a root mean square of 3.21. On their own k-mesh, these sums have 0.21 states per eV and atom at the Fermi level.", "The resistivity times λ is 22.5 × 10⁻¹⁶ Ω m² along b, 24.8 normal to the bc plane and 57.8 along c, with a harmonic mean of 29.3.", "The remaining notes are on the crystal's structure and ground state.", "The crystal's relaxation moved far from the starting structure."]}, "run_times": {"this_property": ["r²SCAN single point with band energies, 5 runs (7 atoms, 360 k-points): from 7 s (bands at 176 k-points) to 10 s (bands at 1,224 k-points) on 16 vCPUs (AMD EPYC), summing to 38 s.", "BoltzTraP2, band interpolation and Boltzmann transport, 3 runs (7 atoms, 3 bands): from 4 s (176 irreducible k-points) to 7 s (1,224 irreducible k-points) on 4 vCPUs (AMD EPYC), summing to 16 s.", "Together these used 11 vCPU-minutes."]}}